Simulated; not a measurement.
{"material": "Fddd TiGe₂(111) on Pmn2₁ Cu₂MgSiS₄(010)", "family": "metals on semiconductors and insulators", "design": {"substrate": "Cu2MgSiS4", "film": "TiGe2", "fit": 1}, "method": "One abrupt interface between two stoichiometric slabs in vacuum, at 0 K, with the film strained to the substrate. Indices are on the axes of each space group's standard setting. Each crystal was relaxed beforehand in r²SCAN+rVV10 in VASP. The learned potential PET-MAD ranked its faces and endings, and with D3 chose the arrangement, and but for magnetic metals and some other magnets set the film's thinning and inner displacements and each slab's far face, which DFT holds as they are. r²SCAN+rVV10 in our DFT code (PAW, 480 eV, dipole correction) relaxed up to 6 Å on each side of the interface, and the same atoms of each slab alone, for up to three pairs of endings. The values are those of the pair with the highest work of separation less the cost of its two cuts, which is the potential's less what the bare slabs gain in DFT. Band edges are those of the unstrained bulk crystals in HSE06, plus any spin–orbit shift from r²SCAN in VASP, lined up by the atoms' potentials in each slab's middle, and followed to the interface along any field there.", "check_against_measurements": {"summary": "The barriers were compared with published measurements on 249 pairs, whatever face was measured and with a pair's two barriers related by its measured gap, and were 0.45 eV off for electrons and 0.53 for holes (root mean square), with the largest misses on wide gaps. Their differences between two substrates under one metal beat predicting none, though for electrons only narrowly without the gaps of over 5 eV, but those between two metals on one substrate didn't: they were 0.44 eV off against 0.38, though 70% of those measured at 0.2 eV or more had the right sign. The works were compared with those of 62 pairs, mostly from liquid drops on ceramics or glass and then raised by 28% (the median by which the solid metals' calculated surface energies exceed their liquids' measured surface tensions), and were 0.76 J/m² too high on average, most of all on nitrides, SiC and diamond, and their differences were worse than predicting none (1.04 against 0.54 J/m²). The dipole is unchecked. Where two metals' barriers were calculated to differ by 0.65 eV or more, the measured difference was typically a third of that, so a ranking of metals is the calculation's, and may not hold in real contacts. The 25 electron barriers that were calculated at 0.6 eV or less, with 1.5 eV or more for holes, were 0.5 eV too low on average. About a fifth of the library was added after this comparison: most of its magnets, ordered alloys and semimetals, every crystal of over 24 atoms, and those with Pr, Nd or a noble gas. Eleven electron barriers with those metals, seven of them Cr's, were then 0.77 eV off, or 0.43 without Cr on BN, which was 2.2 eV too low. Three more were stopped unfinished.", "properties": {"electron barrier": {"bar": "missed, with an error in a change of substrate of 0.63 eV, against a bar of 0.40 and 1.31 for predicting no change", "least_change_taken_as_resolved": "0.65 eV"}, "hole barrier": {"bar": "missed, with an error in a change of substrate of 0.80 eV, against a bar of 0.40 and 1.71 for predicting no change", "least_change_taken_as_resolved": "0.8 eV"}}, "failed": {"a barrier's change between two metals on one substrate": "an error of 0.44 eV, against a bar of 0.40 and 0.38 for predicting no change", "work of separation": "an error in a change of 1.04 J/m², against a bar of 0.45 and 0.54 for predicting no change"}}, "known_limit": "Against measurements of liquid metals on crystals with a gap, this method's works of separation did worse than predicting no change. They are those of ideal, clean faces, and can be many times the measured ones, above all on diamond, SiC and nitrides.", "warnings": ["Nothing tests how far the two crystals would react in time, or whether this interface could be grown. Other faces, endings or oxygen contents can give very different values."], "substrate": {"formula": "Cu2MgSiS4", "space_group": "Pmn2_1", "lattice_lengths_A": [7.507, 6.385, 6.154], "face": "(010)", "cells_in_the_ending": 1, "outer_planes_before_relaxing": "Cu₂S₂, MgSiS at 1.0 Å, S at 1.3 Å", "on_the_relaxed_bare_face": "each element's outermost atom lies at a depth of 0.0 Å for S, 0.7 Å for Cu, 1.0 Å for Si and 1.2 Å for Mg", "hse06_gap_eV": 3.11, "r2scan_rvv10_gap_without_spin_orbit_coupling_eV": 2.24, "spin_orbit_coupling_included": true, "bare_ionisation_energy_eV": 6.01, "bare_electron_affinity_eV": 2.91}, "film": {"formula": "TiGe2", "space_group": "Fddd", "lattice_lengths_A": [5.016, 8.589, 8.74], "face": "(111)", "cells_in_the_ending": 1, "outer_planes_before_relaxing": "Ge, Ge at 1.0 Å, Ti at 1.3 Å, Ti at 2.3 Å", "on_the_relaxed_bare_face": "each element's outermost atom lies at a depth of 0.0 Å for Ge and 1.1 Å for Ti", "note": "The lattice lengths are the unstrained crystal's, and the bare levels the strained film's.", "bare_work_function_eV": 4.46}, "fit": "4 cells of TiGe₂(111) on 2 of Cu₂MgSiS₄(010), with [11-2] along [101], in 92.4 Å² and 168 atoms; the film is strained by +0.1% and −4.8% in the plane and +1.8% along its normal", "values": {"electron_barrier_eV": 1.91, "hole_barrier_eV": 1.19, "work_of_separation_J_per_m2": 0.52, "shortest_distance_across_A": 2.34, "interface_dipole_eV": -0.36}, "standard_errors": {}, "definitions": {"electron_barrier_eV": "The substrate's conduction edge less the Fermi level.", "hole_barrier_eV": "The Fermi level less the substrate's valence edge.", "work_of_separation_J_per_m2": "The energy to part the interface into two relaxed slabs, with the film still strained.", "shortest_distance_across_A": "The shortest distance between an atom of the substrate and one of the film.", "interface_dipole_eV": "How far joining raises the film's levels against the substrate's, from where a common vacuum level puts them."}, "search": ["the learned potential PET-MAD, with D3's dispersion, relaxed 32 placings, and has a work of separation of 0.54 J/m² for this one", "Cu₂MgSiS₄ ends, before relaxing and in one cell of its face, in Cu₂S₂, MgSiS at 1.0 Å, S at 1.3 Å", "TiGe₂ ends, before relaxing and in one cell of its face, in Ge, Ge at 1.0 Å, Ti at 1.3 Å, Ti at 2.3 Å"], "other_endings": [], "bonding": "shortest distance across 2.34 Å (Ge–Cu, the film's atom first); contacts within 1.17 times their covalent radii and 0.7 Å of both atoms' shortest: Ge–Cu 6.5 per nm² at 2.34–2.89 Å, Ge–S 1.1 per nm² at 2.50 Å, Ti–Cu 1.1 per nm² at 2.73 Å, Ti–S 1.1 per nm² at 3.07 Å", "structure": {"cell_A": [[6.154, 7.507, 0.0], [-6.154, 7.507, 0.0], [0.0, 0.0, 44.8]], "symbols": "S S Cu Cu S Si Mg S S Mg Si S Cu Cu S S S S Cu Cu S Si Mg S S Mg Si S Cu Cu S S S S Cu Cu S Si Mg S S Mg Si S Cu Cu S S S S Cu Cu S Si Mg S S Mg Si S Cu Cu S S S S Cu Cu S Si Mg S S Mg Si S Cu Cu S S S S Cu Cu S Si Mg S S Mg Si S Cu Cu S S Ge Ge Ti Ti Ge Ge Ge Ge Ti Ti Ge Ge Ge Ge Ti Ti Ge Ge Ge Ge Ti Ti Ge Ge Ge Ge Ti Ti Ge Ge Ge Ge Ti Ti Ge Ge Ge Ge Ti Ti Ge Ge Ge Ge Ti Ti Ge Ge Ge Ge Ti Ti Ge Ge Ge Ge Ti Ti Ge Ge Ge Ge Ti Ti Ge Ge Ge Ge Ti Ti Ge Ge", "substrate_atoms": 96, "positions_from_the_learned_potential_A": [[0.74, 1.72, 7.26], [0.74, 5.78, 7.26], [-3.33, 9.37, 7.98], [2.82, 5.64, 7.98], [-2.11, 7.5, 8.17], [-6.1, 7.51, 8.29], [0.13, 3.75, 8.49], [-2.36, 11.26, 8.64], [-5.48, 7.51, 10.37], [-3.01, 7.51, 10.47], [-3.03, 11.26, 10.68], [0.99, 3.75, 10.78], [0.01, 9.34, 11.55], [0.01, 13.19, 11.55], [-2.26, 9.53, 11.68], [3.89, 5.49, 11.67], [0.8, 1.72, 13.72], [0.8, 5.79, 13.72], [-3.08, 9.4, 13.82], [3.07, 5.61, 13.82], [-2.09, 7.51, 14.64], [-6.11, 7.51, 14.74], [0.06, 3.75, 14.89], [-2.39, 11.26, 14.98], [-5.47, 7.51, 16.78], [-3.02, 7.51, 16.88], [-3.03, 11.26, 17.02], [0.99, 3.75, 17.13], [-0.01, 9.37, 17.94], [-0.01, 13.16, 17.94], [-2.28, 9.54, 18.05], [3.88, 5.47, 18.05], [0.79, 1.74, 20.13], [0.82, 5.78, 20.07], [-3.1, 9.4, 20.19], [3.1, 5.56, 20.23], [-2.1, 7.52, 21.02], [-6.09, 7.53, 21.18], [0.08, 3.79, 21.3], [-2.42, 11.21, 21.42], [-5.42, 7.54, 23.24], [-2.91, 7.55, 23.32], [-3.05, 11.26, 23.47], [0.96, 3.74, 23.59], [-0.0, 9.3, 24.15], [-0.04, 13.12, 24.24], [-2.24, 9.59, 24.61], [3.84, 5.51, 24.4], [0.74, 9.23, 7.26], [0.74, 13.29, 7.26], [2.82, 9.37, 7.98], [-3.33, 5.64, 7.98], [4.04, 7.5, 8.17], [0.05, 7.51, 8.29], [0.13, 11.26, 8.49], [-2.36, 3.75, 8.64], [0.68, 7.51, 10.37], [3.14, 7.51, 10.47], [-3.03, 3.75, 10.68], [0.99, 11.26, 10.78], [0.01, 1.83, 11.55], [0.01, 5.68, 11.55], [3.89, 9.53, 11.68], [-2.26, 5.49, 11.67], [0.8, 9.23, 13.72], [0.8, 13.29, 13.72], [3.07, 9.4, 13.82], [-3.08, 5.61, 13.82], [4.06, 7.51, 14.64], [0.05, 7.51, 14.74], [0.06, 11.26, 14.89], [-2.39, 3.75, 14.98], [0.69, 7.51, 16.78], [3.14, 7.51, 16.88], [-3.03, 3.75, 17.02], [0.99, 11.26, 17.13], [-0.01, 1.86, 17.94], [-0.01, 5.65, 17.94], [3.88, 9.54, 18.05], [-2.28, 5.47, 18.05], [0.81, 9.24, 20.08], [0.79, 13.31, 20.14], [3.08, 9.39, 20.2], [-3.1, 5.66, 20.18], [4.08, 7.5, 20.99], [0.04, 7.5, 21.07], [0.04, 11.26, 21.26], [-2.39, 3.78, 21.27], [0.65, 7.41, 23.07], [3.06, 7.47, 23.17], [-2.99, 3.8, 23.31], [1.01, 11.24, 23.52], [0.06, 1.87, 24.71], [0.03, 5.24, 25.33], [3.95, 9.54, 24.22], [-2.15, 5.45, 24.37], [3.92, 7.2, 37.54], [-1.44, 2.08, 36.91], [2.2, 9.02, 36.41], [2.1, 6.03, 35.55], [4.18, 7.53, 35.06], [1.05, 8.23, 34.25], [3.11, 9.78, 33.85], [3.11, 6.74, 32.85], [5.18, 8.24, 32.53], [2.09, 8.99, 31.61], [-1.96, 2.94, 31.26], [4.22, 7.44, 30.26], [1.64, 7.13, 29.88], [3.11, 9.64, 29.13], [0.61, 9.36, 28.56], [5.14, 8.22, 27.69], [2.71, 7.52, 27.06], [3.31, 9.97, 26.62], [-0.7, 5.32, 37.54], [0.1, 7.71, 36.91], [-2.41, 7.15, 36.41], [-2.52, 4.16, 35.55], [-0.44, 5.66, 35.06], [-3.56, 6.35, 34.25], [-1.5, 7.91, 33.85], [-1.51, 4.87, 32.85], [0.57, 6.36, 32.53], [-2.51, 7.11, 31.61], [-0.44, 8.56, 31.13], [-0.43, 5.56, 30.26], [-2.96, 5.28, 29.88], [-1.47, 7.89, 28.56], [-4.03, 7.39, 28.54], [0.55, 6.21, 27.77], [-1.94, 5.75, 27.26], [0.39, 8.1, 26.16], [0.84, 10.95, 37.54], [-4.52, 5.83, 36.91], [-0.87, 12.78, 36.41], [-0.98, 9.79, 35.55], [1.1, 11.29, 35.06], [-2.02, 11.98, 34.25], [0.03, 13.54, 33.85], [0.03, 10.5, 32.85], [2.11, 11.99, 32.53], [-0.98, 12.73, 31.58], [-5.05, 6.7, 31.23], [1.13, 11.21, 30.28], [-1.42, 10.87, 29.81], [0.01, 13.43, 28.99], [3.62, 5.55, 28.62], [2.05, 11.98, 27.75], [-0.46, 11.46, 27.21], [0.45, 13.87, 26.51], [-3.77, 9.07, 37.54], [3.18, 3.95, 36.91], [0.67, 3.39, 36.41], [-5.6, 7.91, 35.55], [-3.52, 9.41, 35.06], [-0.49, 2.6, 34.25], [1.57, 4.15, 33.85], [-4.59, 8.62, 32.85], [-2.51, 10.11, 32.53], [0.57, 3.34, 31.58], [2.64, 4.81, 31.22], [-3.43, 9.26, 30.2], [0.16, 1.48, 29.82], [1.56, 3.96, 29.02], [-0.98, 3.62, 28.59], [-2.58, 10.13, 27.55], [1.13, 1.9, 26.94], [2.04, 4.49, 26.57]], "relaxed_positions_A": [[0.74, 1.72, 7.26], [0.74, 5.78, 7.26], [-3.33, 9.37, 7.98], [2.82, 5.64, 7.98], [-2.11, 7.5, 8.17], [-6.1, 7.51, 8.29], [0.13, 3.75, 8.49], [-2.36, 11.26, 8.64], [-5.48, 7.51, 10.37], [-3.01, 7.51, 10.47], [-3.03, 11.26, 10.68], [0.99, 3.75, 10.78], [0.01, 9.34, 11.55], [0.01, 13.19, 11.55], [-2.26, 9.53, 11.68], [3.89, 5.49, 11.67], [0.8, 1.72, 13.72], [0.8, 5.79, 13.72], [-3.08, 9.4, 13.82], [3.07, 5.61, 13.82], [-2.09, 7.51, 14.64], [-6.11, 7.51, 14.74], [0.06, 3.75, 14.89], [-2.39, 11.26, 14.98], [-5.47, 7.51, 16.78], [-3.02, 7.51, 16.88], [-3.03, 11.26, 17.02], [0.99, 3.75, 17.13], [-0.01, 9.37, 17.94], [-0.01, 13.16, 17.94], [-2.28, 9.54, 18.05], [3.88, 5.47, 18.05], [0.78, 1.76, 20.13], [0.81, 5.78, 20.07], [-3.11, 9.41, 20.19], [3.08, 5.59, 20.22], [-2.11, 7.53, 21.01], [-6.1, 7.54, 21.17], [0.07, 3.8, 21.34], [-2.43, 11.23, 21.41], [-5.42, 7.57, 23.23], [-2.92, 7.59, 23.32], [-3.03, 11.27, 23.47], [0.97, 3.75, 23.62], [0.01, 9.33, 24.23], [-0.04, 13.17, 24.29], [-2.24, 9.61, 24.6], [3.86, 5.52, 24.41], [0.74, 9.23, 7.26], [0.74, 13.29, 7.26], [2.82, 9.37, 7.98], [-3.33, 5.64, 7.98], [4.04, 7.5, 8.17], [0.05, 7.51, 8.29], [0.13, 11.26, 8.49], [-2.36, 3.75, 8.64], [0.68, 7.51, 10.37], [3.14, 7.51, 10.47], [-3.03, 3.75, 10.68], [0.99, 11.26, 10.78], [0.01, 1.83, 11.55], [0.01, 5.68, 11.55], [3.89, 9.53, 11.68], [-2.26, 5.49, 11.67], [0.8, 9.23, 13.72], [0.8, 13.29, 13.72], [3.07, 9.4, 13.82], [-3.08, 5.61, 13.82], [4.06, 7.51, 14.64], [0.05, 7.51, 14.74], [0.06, 11.26, 14.89], [-2.39, 3.75, 14.98], [0.69, 7.51, 16.78], [3.14, 7.51, 16.88], [-3.03, 3.75, 17.02], [0.99, 11.26, 17.13], [-0.01, 1.86, 17.94], [-0.01, 5.65, 17.94], [3.88, 9.54, 18.05], [-2.28, 5.47, 18.05], [0.8, 9.25, 20.08], [0.78, 13.31, 20.13], [3.06, 9.39, 20.2], [-3.11, 5.66, 20.18], [4.07, 7.51, 21.01], [0.04, 7.51, 21.07], [0.04, 11.26, 21.3], [-2.4, 3.79, 21.27], [0.64, 7.43, 23.08], [3.05, 7.48, 23.2], [-2.99, 3.84, 23.31], [1.02, 11.27, 23.56], [0.05, 1.87, 24.77], [0.04, 5.28, 25.29], [3.96, 9.57, 24.23], [-2.15, 5.48, 24.35], [3.96, 7.16, 37.58], [-1.4, 2.04, 36.95], [2.25, 8.99, 36.45], [2.14, 6.0, 35.6], [4.22, 7.5, 35.11], [1.09, 8.19, 34.29], [3.15, 9.75, 33.89], [3.15, 6.71, 32.9], [5.23, 8.2, 32.57], [2.12, 8.96, 31.64], [-1.93, 2.91, 31.27], [4.2, 7.42, 30.3], [1.64, 7.1, 29.93], [3.12, 9.62, 29.13], [0.65, 9.33, 28.55], [5.15, 8.2, 27.71], [2.68, 7.56, 27.16], [3.31, 9.98, 26.61], [-0.66, 5.29, 37.58], [0.14, 7.67, 36.95], [-2.37, 7.11, 36.45], [-2.48, 4.12, 35.6], [-0.4, 5.62, 35.11], [-3.52, 6.32, 34.29], [-1.46, 7.87, 33.89], [-1.47, 4.83, 32.9], [0.61, 6.32, 32.57], [-2.49, 7.07, 31.65], [-0.44, 8.53, 31.16], [-0.45, 5.53, 30.31], [-2.95, 5.25, 29.9], [-1.45, 7.89, 28.57], [-4.0, 7.39, 28.57], [0.56, 6.19, 27.81], [-1.94, 5.75, 27.29], [0.37, 8.03, 26.14], [0.88, 10.92, 37.58], [-4.47, 5.8, 36.95], [-0.83, 12.74, 36.45], [-0.94, 9.75, 35.6], [1.14, 11.25, 35.11], [-1.98, 11.95, 34.29], [0.08, 13.5, 33.89], [0.07, 10.46, 32.9], [2.15, 11.95, 32.57], [-0.95, 12.69, 31.63], [-5.02, 6.66, 31.27], [1.12, 11.19, 30.3], [-1.41, 10.83, 29.85], [-0.0, 13.43, 29.0], [3.63, 5.52, 28.61], [2.07, 11.98, 27.76], [-0.46, 11.44, 27.26], [0.5, 13.9, 26.56], [-3.73, 9.04, 37.58], [3.22, 3.92, 36.95], [0.71, 3.36, 36.45], [-5.55, 7.88, 35.6], [-3.47, 9.38, 35.11], [-0.44, 2.56, 34.29], [1.61, 4.12, 33.89], [-4.54, 8.59, 32.9], [-2.47, 10.08, 32.57], [0.61, 3.29, 31.61], [2.67, 4.78, 31.25], [-3.44, 9.24, 30.26], [0.16, 1.44, 29.84], [1.56, 3.96, 29.06], [-0.97, 3.59, 28.58], [-2.59, 10.13, 27.6], [1.14, 1.84, 26.96], [1.95, 4.42, 26.6]], "largest_force_eV_per_A": 0.03}, "run_times": ["structure search with the learned potential PET-MAD and D3 (168 atoms): 315 s on 16 vCPUs (AMD EPYC).", "r²SCAN+rVV10 potentials and edges of a bulk crystal in our DFT code (16 atoms): 19 s on 16 vCPUs (Intel Xeon).", "HSE06 band edges of a bulk crystal in our DFT code (16 atoms): 22 s on 16 vCPUs (Intel Xeon).", "r²SCAN+rVV10 relaxation of a slab in our DFT code, 3 runs (72 to 168 atoms): 50 to 333 s each on 16 vCPUs (AMD EPYC, Intel Xeon).", "r²SCAN+rVV10 single point of a slab in our DFT code (168 atoms): 166 s on 60 vCPUs (AMD EPYC).", "r²SCAN+rVV10 single point of a slab in our DFT code, 2 runs (72 to 96 atoms): 65 to 86 s each on 16 vCPUs (AMD EPYC)."]}